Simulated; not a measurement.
{"property": "segregation of a dopant, solute or vacancy to a planar fault", "host": "Ru", "host_structure": "hcp", "fault": "top of the slip by 1/3[1 -1 0 0] on (0 0 0 1)", "guest": "Nb on a site of Ru", "series": ["Guests on sites of Ru at the top of the slip by 1/3[1 -1 0 0] on (0 0 0 1) in hcp Ru"], "definition": "A segregation energy is that of the cell with the guest at a site, less that with it at the reference, 9.7 Å from the fault's middle. A negative one means that the fault binds the guest. The crystal has slipped by 0.56 of the vector, where its energy is highest, so a negative one lowers the barrier to slip.", "method": "r²SCAN, with plane waves and PAW, in a fixed periodic cell of 120 sites, in which the faults lie 21 Å apart and the guest 9.4 Å from its images. The learned potential PET-MAD, which knows no charge, relaxed 15 starts, with the guest or its neighbours pushed off each site. r²SCAN relaxed every atom, from each ideal site, keeping each start's symmetry, with each atomic plane's centre held sideways. The plane waves faded out smoothly about a cutoff of 450 eV, with Gaussian smearing of 0.2 eV, and energies are taken to zero width. It was relaxed on 4×4×1 k-points, and its energy is on 7×7×2. The DFT code's search for lower electronic states ran on each final structure, on the coarser mesh, and included magnetic ones. PBEsol and RPBE repeated the main sites as single points on r²SCAN's structures, at 360 and 360 eV. The structures were scaled by 0.996 for PBEsol and 1.011 for RPBE, which brings the pure host to that functional's own volume. There is no spin–orbit coupling, and no vibration or temperature. Neighbours are listed out to 3.22 Å, or to 1.22 times the nearest one's distance if that is more.", "known_errors": "These segregation energies haven't been checked against measurements. Wider or longer cells, or denser k-meshes, moved the energies of ten substitutional solutes in nonmagnetic elemental metals by 0.005 eV (5%) on average, and at most by 0.02. Larger cells weren't tried in compounds. A search with three times the starts and no symmetry changed one of 13 cases drawn at random, none of them an interstitial, by over 0.01 eV. That was Ni in TiN, by 0.06, which can leave its site in several directions. A metal's expansion is an estimate, corrected by the finer mesh's stress and a guessed stiffness, and can differ by 0.05 Å from its relaxed structure's.", "segregation_energy_on_the_site_nearest_the_fault's_middle_eV": {"r2SCAN": -0.358, "PBEsol": -0.353, "RPBE": -0.312}, "agreement": "The methods agree on the sign. They span 0.046, or 13% of their mean size.", "sites": [{"height_ang": -1.15, "segregation_energy_eV": {"r2SCAN": -0.358, "PBEsol": -0.353, "RPBE": -0.312}, "r2SCAN": {"without_the_guest": {"neighbours_ang": "3 Ru at 2.618, 2 Ru at 2.673, 6 Ru at 2.704, 1 Ru at 3.219", "bader_charge_e": -0.02}, "neighbours_ang": "2 Ru at 2.660, 2 Ru at 2.709, 2 Ru at 2.721, 1 Ru at 2.745, 4 Ru at 2.752, 1 Ru at 3.141", "move_off_the_site_ang": 0.11, "bader_charge_e": 1.29, "segregation_on_the_coarser_mesh_eV": -0.341}}, {"height_ang": -3.25, "segregation_energy_eV": {"r2SCAN": -0.053, "PBEsol": -0.044, "RPBE": -0.045}, "r2SCAN": {"without_the_guest": {"neighbours_ang": "3 Ru at 2.618, 3 Ru at 2.633, 6 Ru at 2.704", "bader_charge_e": 0.02}, "neighbours_ang": "2 Ru at 2.647, 1 Ru at 2.653, 1 Ru at 2.700, 2 Ru at 2.705, 2 Ru at 2.720, 4 Ru at 2.728", "move_off_the_site_ang": 0.05, "bader_charge_e": 1.33, "segregation_on_the_coarser_mesh_eV": -0.038}}, {"height_ang": -5.37, "segregation_energy_eV": {"r2SCAN": 0.025}, "r2SCAN": {"without_the_guest": {"neighbours_ang": "3 Ru at 2.633, 3 Ru at 2.654, 6 Ru at 2.704", "bader_charge_e": 0.0}, "neighbours_ang": "1 Ru at 2.661, 2 Ru at 2.669, 3 Ru at 2.686, 6 Ru at 2.731", "move_off_the_site_ang": 0.0, "bader_charge_e": 1.31, "segregation_on_the_coarser_mesh_eV": 0.024}}, {"height_ang": -7.52, "segregation_energy_eV": {"r2SCAN": 0.009}, "r2SCAN": {"without_the_guest": {"neighbours_ang": "3 Ru at 2.643, 3 Ru at 2.654, 6 Ru at 2.704", "bader_charge_e": -0.01}, "neighbours_ang": "3 Ru at 2.675, 3 Ru at 2.691, 6 Ru at 2.731", "move_off_the_site_ang": 0.0, "bader_charge_e": 1.31, "segregation_on_the_coarser_mesh_eV": -0.007}}, {"height_ang": 9.65, "role": "the reference", "stands_at_eV": 0.0, "r2SCAN": {"without_the_guest": {"neighbours_ang": "3 Ru at 2.636, 3 Ru at 2.643, 6 Ru at 2.704", "bader_charge_e": 0.0}, "neighbours_ang": "6 Ru at 2.675, 6 Ru at 2.730", "move_off_the_site_ang": 0.0, "bader_charge_e": 1.32}}], "change_in_the_fault's_energy_for_each_percent_of_those_sites_mJ_per_m2": {"about": "It's an estimate for dilute guests spread at random, with no segregation. One part sums the energies on the 6 atomic planes of Ru nearest the fault, and is uncertain by about 1.4, from the reference alone. The other is from the fault's own stress, as each per cent changes the lattice by +0.098%, taken as alike along all axes.", "r2SCAN": -18.6, "its_parts": {"from_the_sites": -19.5, "from_the_lattice": 0.9}}, "relaxation_volume_at_the_reference_from_the_cell's_pressure_r2SCAN_ang3": 4.0, "clean_fault_r2SCAN": {"energy_mJ_per_m2": 1026, "expansion_along_the_normal_ang": 0.11, "volume_for_each_site_ang3": 13.57}, "perfect_crystal_r2SCAN": {"space_group": "P6_3/mmc (194)", "unstrained_cell_to_which_the_indices_refer": {"a_ang": 2.704, "b_ang": 2.704, "c_ang": 4.263, "alpha": 90.0, "beta": 90.0, "gamma": 120.0}, "bulk_modulus_at_fixed_shape_and_sites_GPa": 338}, "structures_r2SCAN": {"about": "The atoms are those nearest the guest, in Å from it, with z along the fault's normal.", "cell_ang": [[8.113, -4.684, 0.0], [0.0, 9.368, 0.0], [0.0, 0.874, 21.427]], "at_a_height_of_-1.15_ang": ["Nb 0.000 0.000 0.000", "Ru -1.410 0.097 2.254", "Ru 1.410 0.097 2.254", "Ru -1.353 -0.774 -2.215", "Ru 1.353 -0.774 -2.215", "Ru -1.353 -2.359 -0.101", "Ru 1.353 -2.359 -0.101", "Ru 0.000 1.585 -2.241", "Ru 1.384 2.376 -0.110", "Ru -1.384 2.376 -0.110", "Ru 2.751 0.010 -0.114", "Ru -2.751 0.010 -0.114", "Ru 0.000 -2.232 2.210", "Ru 0.000 2.421 2.173", "Ru 2.694 1.564 -2.203", "Ru 0.000 -3.110 -2.209", "Ru -2.694 1.564 -2.203", "Ru -2.703 -2.240 2.200", "Ru 2.703 -2.240 2.200", "Ru 2.710 2.445 2.203", "Ru -2.710 2.445 2.203", "Ru 0.000 0.008 -4.319", "Ru 0.000 0.884 4.308", "Ru 4.039 0.106 2.211", "Ru -4.039 0.106 2.211", "Ru -4.052 2.352 -0.111", "Ru -2.706 -3.117 -2.219", "Ru 0.000 -4.685 -0.122", "Ru 2.706 -3.117 -2.219", "Ru 4.056 -0.776 -2.220"], "at_the_reference": ["Nb 0.000 0.000 0.000", "Ru 1.369 0.790 2.156", "Ru 0.000 -1.581 2.155", "Ru -1.369 0.790 2.156", "Ru 1.369 0.791 -2.159", "Ru -1.369 0.791 -2.159", "Ru 0.000 -1.583 -2.160", "Ru 1.357 2.368 0.003", "Ru -1.357 2.368 0.003", "Ru 2.730 -0.008 0.003", "Ru -1.372 -2.360 0.003", "Ru 1.372 -2.360 0.003", "Ru -2.730 -0.008 0.003", "Ru -2.700 -1.559 2.127", "Ru 2.700 -1.559 2.127", "Ru -2.700 -1.559 -2.129", "Ru 2.700 -1.559 -2.129", "Ru 0.000 3.119 2.126", "Ru 0.000 3.119 -2.129", "Ru 0.000 0.000 4.251", "Ru 0.000 -0.001 -4.264", "Ru 2.707 3.122 2.133", "Ru 1.350 -3.905 2.134", "Ru -2.707 3.122 2.133", "Ru -2.707 3.122 -2.135", "Ru -1.350 -3.905 -2.137", "Ru 1.350 -3.905 -2.137", "Ru 0.000 -4.682 0.006", "Ru 4.056 2.341 0.005", "Ru -4.056 2.341 0.005"]}, "run_times": ["r²SCAN relaxation of the perfect crystal, in the DFT code (2 atoms): 19 s on 8 vCPUs (AMD EPYC).", "r²SCAN single points of the perfect crystal, in the DFT code (10 atoms): 38 s on 8 vCPUs (AMD EPYC).", "r²SCAN relaxations and single points along a slip, in the DFT code, 2 runs (10 atoms): 110 to 1,107 s each on 16 vCPUs (AMD EPYC).", "a search of a guest's sites and forms on the learned potential PET-MAD (120 atoms): 47 s on 16 vCPUs (AMD EPYC).", "r²SCAN runs of the wide cell without a guest, in the DFT code, 2 runs (120 atoms): 135 to 1,197 s each on 16 vCPUs (AMD EPYC).", "r²SCAN relaxation and single point of a guest at one site, in the DFT code, 5 runs (120 atoms): 2,469 to 3,754 s each on 16 vCPUs (AMD EPYC, Intel Xeon).", "PBEsol search for the perfect crystal's volume, in the DFT code (2 atoms): 7 s on 8 vCPUs (AMD EPYC).", "PBEsol single points on r²SCAN's structures, in the DFT code, 3 runs (120 atoms): 962 to 1,246 s each on 16 vCPUs (AMD EPYC).", "RPBE search for the perfect crystal's volume, in the DFT code (2 atoms): 9 s on 8 vCPUs (AMD EPYC).", "RPBE single points on r²SCAN's structures, in the DFT code, 3 runs (120 atoms): 977 to 1,049 s each on 16 vCPUs (AMD EPYC)."]}